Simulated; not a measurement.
{"reaction": "Hf(CH3O)4 + GeH4 → HfH(CH3O)3 + GeH3OCH3", "what": "Exchange of ligands in the gas: CH3O on Hf changes places with H on the Ge of GeH4.", "about": "One reaction of two uncharged molecules in the gas. The first is a precursor for atomic layer or chemical vapour deposition, a fragment of one or the product of its earlier exchanges, and the other a co-reactant, etchant, by-product or radical that it may meet. Such reactions run where doses overlap, and are only analogues of those on a surface. The reaction was listed by rule, so the same pair may react faster in another way, and its molecules may never have been made. Each is taken as a monomer, though some, such as BH3 and many of Al's, dimerise. Formulas show which atoms are joined, and no multiple bonds.", "method": {"program": "PySCF 2.15.1, in Gaussian basis sets with density fitting. Elements beyond Kr have scalar-relativistic core potentials, and lighter ones no relativity.", "search": "The learned potential OrbMol-v2 searched each molecule's shapes, conformers and spins. It sought the path from random guesses with the bonds half made, and by drawing the free molecules together, and followed each saddle down on both sides. Isomers of one complex are taken to interconvert freely.", "structures": "The lowest few forms of each molecule and the lowest path's saddles were relaxed in ωB97X-D3(BJ), in def2-TZVP with def2-SVP on C and H. So were that path's intermediates, and the reactants' complex and the deepest one where the potential binds them by over 34 kJ/mol, in one whole spin. That functional also gave the harmonic vibrations (by finite differences), the dipoles, the Mayer bond orders and the Hirshfeld charges, whose free atoms are spherical, spin-restricted Hartree–Fock ones.", "energies": "Single points on those structures in def2-TZVPD, with no counterpoise correction. ωB97M-V is the main method, and each molecule has the spin that is lowest in it. Open shells are unrestricted, and so is a singlet saddle, pair's complex or molecule with a partly filled d shell, where ωB97X-D3(BJ) finds that lower. Those states were tested for stability only in that functional, from which the others start. The d⁰ molecules of Cr, Ru and Os were tested too, unless a doubt says otherwise, but are taken as open shells only where all four functionals prefer that by 8 kJ/mol or more, since exact exchange favours it. Other singlet molecules are restricted and untested. r²SCAN has no exact exchange, and usually puts barriers too low. Spin–orbit coupling is left out, but for the levels of free O, OH and halogen atoms, which are from separate first-order PBE0 runs in our DFT code.", "CCSD(T)": "On restricted Hartree–Fock orbitals with a frozen core, in def2-TZVPP, plus MP2's change on going to def2-QZVPP. It isn't extrapolated to a complete basis. Transition metals' outer s and p shells, and the d shells of Ga to Br and In to I, are correlated in these valence bases with no counterpoise correction, which overbinds their saddles and complexes (by up to 26 kJ/mol, or 39%, in a few tests in MP2).", "thermal_terms": "Ideal gases at 1 bar, of rigid rotors with unscaled harmonic vibrations, each in one conformer. The entropy of modes under about 100 cm⁻¹ is damped by Grimme's formula. All the methods share these terms.", "rates": "Transition-state theory from the free reactants over each saddle, with Eckart's tunnelling. That is in series with their meeting, as hard spheres 5 Å across, and with the products' parting, by detailed balance with such a meeting (or for a single product, with its falling apart at kT/h). They're forward rates, in the limit of high pressure, with any complex in a steady state. An error of 10 kJ/mol changes one eightfold at 300 °C. The shared entropies' error can be tenfold too, and isn't in the spread."}, "known_errors": ["Against measurements on small molecules, ωB97M-V missed three of our five marks. Its reaction enthalpies are off by 7 kJ/mol on average (8%) in 27 cases with no transition metal, which passed, and by 20 (24%) in 14 with one, which missed. Its 16 rates of abstraction are off threefold on average, which passed. Its 12 other rates are off twentyfold, and their changes between like cases by 106%, which missed. The worst are its only two of transition metals: Ti(NMe2)4 with NH3 is ten million times too slow, for no known reason, and Fe(CO)4 with H2, which changes spin, 20,000 times too fast. Its 20 activation energies are off by 7 kJ/mol (42%), which missed. In that order CCSD(T), which lacks that Ti case, is off by 6%, 16%, elevenfold, eightfold and 21%. Four more cases have no calculated rate. Nearly all the rates are of silanes and germanes, and none is of Mo, W, Ru, Rh or Ir, nor of an exchange between centres, a silylation, an addition to an oxo or a transfer of O.", "In 47 random cases with a rate, most of them small, a separate search from other random starts gave one over ten times higher in 1 (2%), by 300,000 times, and over ten times lower in 2.", "DFT refines only the potential's lowest saddle for a stage, unless that fails. "], "molecules": {"Hf(CH3O)4": {"spin": "singlet", "reacting_bonds": ["Hf–O 1.93 Å, order 0.98"], "charges_e": ["Hf +0.88"], "dipole_D": 0.02, "symmetry_number": 12}, "GeH4": {"spin": "singlet", "reacting_bonds": ["Ge–H 1.53 Å, order 0.96"], "charges_e": ["Ge +0.24"], "dipole_D": 0.0, "symmetry_number": 12}, "HfH(CH3O)3": {"spin": "singlet", "reacting_bonds": ["Hf–H 1.87 Å, order 0.95"], "charges_e": ["Hf +0.79"], "dipole_D": 2.86, "symmetry_number": 3}, "GeH3OCH3": {"spin": "singlet", "reacting_bonds": ["Ge–O 1.78 Å, order 0.99"], "charges_e": ["Ge +0.38"], "dipole_D": 1.27, "symmetry_number": 1}}, "reaction_enthalpy_at_298_K_kJ_mol": {"ωB97M-V": 136.9, "PW6B95-D3(BJ)": 141.5, "PBE0-D3(BJ)": 139.9, "r²SCAN-D4": 142.7, "CCSD(T)": 142.3, "range": "5.8 kJ/mol, 4% of their mean size", "signs": "agree"}, "of_which_zero_point_kJ_mol": 2.0, "reaction_entropy_at_298_K_J_mol_K": 28.4, "ωB97M-V_reaction_free_energy_at_1_bar_kJ_mol": {"100 °C": 125.1, "200 °C": 120.4, "300 °C": 115.4, "400 °C": 110.2}, "paths": [{"whole_spin": "singlet", "tries": 64, "path": "The lowest found. A lower one may exist.", "stages": [{"no_barrier": "On the potential the free products can fall together into the reactants' complex with no barrier. ωB97X-D3(BJ) single points at 22 places on that approach, from +3 to -159 kJ/mol over those molecules in their lowest spins, show none over 4 kJ/mol, though one between two of them wouldn't show, and that functional and basis tend to bind more than ωB97M-V does."}], "lowest_complexes_found": [{"what": "the products' complex", "enthalpy_over_the_free_reactants_at_298_K_kJ_mol": {"ωB97M-V": 75.1, "PW6B95-D3(BJ)": 84.7, "PBE0-D3(BJ)": 83.4, "r²SCAN-D4": 82.6, "range": "9.6 kJ/mol, 12% of their mean size", "signs": "agree"}, "entropy_at_298_K_J_mol_K": -144.1, "parting": ["Hf–O 2.27 Å, order 0.31", "Ge–H 2.54 Å, order 0.10"], "forming": ["Hf–H 1.91 Å, order 0.84", "Ge–O 1.83 Å, order 0.78"], "charge_on_the_first_reactants_atoms_e": -0.04}]}], "rates": {"no_saddle": "The methods enter only by the reaction's free energy, so their agreement says nothing of the rate's error.", "°C": [100, 200, 300, 400], "log10_rate_constant_cm3_per_molecule_and_s": {"ωB97M-V": [-27.1, -22.8, -20.0, -18.0], "PW6B95-D3(BJ)": [-27.8, -23.3, -20.4, -18.4], "PBE0-D3(BJ)": [-27.5, -23.2, -20.3, -18.3], "r²SCAN-D4": [-27.9, -23.5, -20.6, -18.5], "CCSD(T)": [-27.9, -23.4, -20.5, -18.4], "range": [0.8, 0.7, 0.6, 0.5]}, "ωB97M-V_log10_chance_per_collision": [-17.6, -13.3, -10.6, -8.6], "ωB97M-V_limited_at_300_°C_by": "the products' parting, so this is only a ceiling, and the need to line up can make the real rate far lower"}, "run_times": ["search over shapes, conformers and spins, with the learned potential OrbMol-v2, 4 runs (5 to 21 atoms): 10 to 63 s each on 4 vCPUs (AMD EPYC, Intel Xeon).", "ωB97X-D3(BJ) relaxations and vibrations, and single points in four functionals, in PySCF, 2 runs (17 to 21 atoms): 658 to 1,650 s each on 8 vCPUs (AMD EPYC).", "ωB97X-D3(BJ) relaxations and vibrations, and single points in four functionals, in PySCF, 2 runs (5 to 9 atoms): 24 to 129 s each on 4 vCPUs (AMD EPYC).", "search for a reaction's path, with the learned potential OrbMol-v2 (26 atoms): 1,139 s on 16 vCPUs (AMD EPYC).", "ωB97X-D3(BJ) single points along a path, in PySCF (26 atoms): 445 s on 16 vCPUs (AMD EPYC).", "ωB97X-D3(BJ) relaxation of a complex, its vibrations, and single points in four functionals, in PySCF (26 atoms): 4,777 s on 16 vCPUs (AMD EPYC).", "CCSD(T) in a triple-zeta basis, and MP2 in that and a quadruple-zeta one, in PySCF, 2 runs (17 to 21 atoms): 2,467 to 6,277 s each on 32 vCPUs (AMD EPYC, Intel Xeon).", "CCSD(T) in a triple-zeta basis, and MP2 in that and a quadruple-zeta one, in PySCF (5 atoms): 44 s on 4 vCPUs (AMD EPYC).", "CCSD(T) in a triple-zeta basis, and MP2 in that and a quadruple-zeta one, in PySCF (9 atoms): 146 s on 8 vCPUs (Intel Xeon)."]}